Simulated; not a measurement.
{"formula": "Sr4Hf3SnO12", "space_group": "P-1", "property": "phonon spectrum", "method": {"name": "harmonic phonons by finite displacements in r²SCAN", "program": "The DFT code for the forces and phonopy 4.13 for the interpolation, with our own scripts for the force constants and sums", "known_error": "In our tests of r²SCAN on insulators without moments, the highest optical frequency at Γ, without any longitudinal shift, was typically 1.3% from the measured one (91 crystals) and the entropy at 298 K 1.2% (62), with nine in ten within about 6 and 4%, but one soft polar mode was 30% too low."}, "notes": ["The force constants are from frozen waves at 8 distinct wavevectors, on a superlattice that is at least 11 Å across.", "The LO–TO splitting is from Born charges and ε∞ found by perturbation theory with r²SCAN.", "The sums over the modes are given whether or not the crystal survives to each temperature, and leave out anharmonicity and thermal expansion.", "An instability between the calculated wavevectors could be missed, as could a weak one to a uniform strain.", "The Debye temperature is that of a Debye spectrum with the same mean frequency, and can lie far from the usual one, which rests on the sound waves.", "The dispersion's lines are in the reciprocal axes of the conventional cell, and run from Γ up to the wave that doubles the primitive cell. A point with * is interpolated, which is least sure for the lowest branches, and can make a real mode imaginary. At ζ = 0 the longitudinal modes have their shift for that direction.", "Wavevectors q are in the reciprocal axes of the conventional cell.", "The values leave out spin–orbit coupling.", "The remaining notes are on the crystal's structure and ground state.", "The gap in r²SCAN is typically 20 to 30% too narrow, by our tests."], "structure": {"cell": {"a": 5.757, "b": 5.779, "c": 8.146, "alpha": 90.03, "beta": 90.02, "gamma": 90.03}, "sites": [["Sr", "2i", 0.0061, 0.5249, 0.2511], ["Sr", "2i", 0.4955, 0.0256, 0.2514], ["Hf", "1a", 0, 0, 0], ["Hf", "1b", 0, 0, 0.5], ["Hf", "1e", 0.5, 0.5, 0], ["Sn", "1h", 0.5, 0.5, 0.5], ["O", "2i", 0.0668, 0.0145, 0.7498], ["O", "2i", 0.215, 0.285, 0.035], ["O", "2i", 0.2227, 0.2787, 0.4638], ["O", "2i", 0.2792, 0.7775, 0.4647], ["O", "2i", 0.2851, 0.7848, 0.0346], ["O", "2i", 0.4323, 0.5134, 0.749]], "relaxed_in": "r²SCAN", "starting_structure": "a guess, made by putting other elements into another crystal's structure, and relaxing or resizing it with learned potentials"}, "values": {"has_imaginary_modes": false, "highest_frequency_cm-1": 811, "optical_frequencies_at_gamma_cm-1": [90, 91, 93, 101, 105, 107, 115, 117, 120, 122, 130, 133, 135, 135, 145, 146, 164, 170, 179, 192, 205, 211, 214, 221, 223, 231, 241, 242, 250, 259, 278, 287, 292, 296, 300, 315, 318, 328, 344, 366, 394, 407, 416, 441, 443, 523, 526, 537, 559, 574, 578, 582, 594, 597, 734, 773, 811], "frequencies_at_zone_boundary_cm-1": {"q = (0, 0, 1/2)": [60, 62, 67, 68, 102, 104, 106, 107, 109, 115, 118, 120, 120, 124, 137, 145, 157, 159, 162, 163, 164, 169, 171, 200, 212, 219, 234, 234, 240, 245, 248, 251, 261, 269, 276, 288, 291, 307, 308, 318, 374, 379, 394, 401, 421, 424, 432, 437, 524, 534, 540, 559, 580, 587, 595, 597, 717, 735, 777, 807], "q = (1/2, 1/2, 0)": [71, 73, 86, 88, 92, 96, 103, 105, 107, 112, 112, 113, 116, 119, 128, 130, 138, 142, 177, 180, 186, 186, 200, 201, 211, 214, 241, 250, 259, 267, 268, 269, 286, 288, 301, 309, 323, 325, 332, 334, 342, 349, 349, 354, 442, 443, 443, 444, 515, 517, 531, 566, 576, 581, 582, 592, 726, 741, 771, 793], "q = (1/2, 0, 0)": [74, 78, 81, 86, 95, 99, 99, 102, 107, 110, 119, 122, 127, 133, 146, 147, 151, 162, 163, 176, 179, 182, 184, 192, 194, 211, 217, 229, 230, 246, 262, 271, 275, 281, 289, 292, 303, 308, 330, 340, 359, 366, 366, 372, 438, 441, 443, 455, 511, 531, 546, 561, 562, 577, 598, 613, 729, 756, 768, 794], "q = (1/2, 0, 1/2)": [74, 80, 84, 85, 88, 92, 97, 102, 104, 109, 111, 117, 133, 139, 153, 163, 163, 167, 170, 179, 182, 183, 189, 192, 198, 199, 206, 215, 228, 240, 241, 267, 267, 273, 284, 294, 330, 333, 335, 338, 355, 361, 367, 370, 437, 440, 443, 450, 512, 514, 561, 562, 569, 588, 597, 613, 732, 771, 776, 776], "q = (0, 1/2, 1/2)": [79, 80, 81, 90, 90, 91, 96, 98, 106, 109, 112, 120, 148, 151, 154, 159, 172, 173, 173, 181, 184, 186, 192, 196, 210, 216, 217, 224, 227, 234, 245, 254, 264, 271, 277, 290, 340, 343, 344, 350, 363, 364, 366, 372, 419, 426, 428, 432, 511, 521, 568, 568, 568, 588, 596, 619, 731, 770, 774, 775], "q = (0, 1/2, 0)": [82, 84, 86, 88, 92, 96, 98, 102, 104, 111, 122, 126, 128, 132, 146, 151, 160, 163, 170, 175, 177, 185, 195, 210, 214, 219, 219, 238, 243, 255, 257, 261, 273, 285, 294, 294, 299, 304, 319, 341, 363, 369, 384, 389, 409, 417, 434, 443, 519, 531, 544, 567, 568, 578, 596, 619, 728, 755, 767, 794], "q = (1/2, 1/2, 1/2)": [86, 87, 90, 95, 96, 96, 98, 101, 105, 107, 109, 114, 116, 116, 131, 133, 168, 168, 179, 183, 183, 184, 190, 195, 217, 217, 224, 230, 269, 272, 279, 281, 288, 290, 303, 310, 315, 319, 324, 335, 344, 346, 353, 356, 437, 438, 446, 446, 517, 518, 527, 569, 575, 580, 585, 608, 731, 760, 772, 776]}, "dispersion_cm-1": {"(ζ, 0, 0)": {"ζ = 0": [0, 0, 0, 90, 91, 94, 101, 105, 107, 115, 117, 120, 122, 130, 133, 135, 135, 145, 153, 164, 170, 180, 195, 209, 213, 219, 222, 231, 236, 242, 242, 257, 266, 278, 290, 292, 296, 311, 317, 328, 344, 365, 394, 407, 416, 436, 442, 443, 523, 527, 559, 560, 574, 579, 582, 597, 717, 734, 773, 811], "ζ = 1/4*": [48, 49, 79, 93, 94, 99, 101, 105, 105, 116, 118, 119, 123, 124, 131, 137, 142, 149, 157, 159, 171, 187, 192, 212, 214, 220, 221, 231, 233, 238, 244, 261, 265, 286, 294, 301, 307, 314, 318, 319, 343, 358, 385, 399, 424, 439, 446, 449, 526, 529, 536, 551, 578, 587, 590, 603, 723, 742, 770, 805], "ζ = 1/2": [74, 78, 81, 86, 95, 99, 99, 102, 107, 110, 119, 122, 127, 133, 146, 147, 151, 162, 163, 176, 179, 182, 184, 192, 194, 211, 217, 229, 230, 246, 262, 271, 275, 281, 289, 292, 303, 308, 330, 340, 359, 366, 366, 372, 438, 441, 443, 455, 511, 531, 546, 561, 562, 577, 598, 613, 729, 756, 768, 794]}, "(0, ζ, 0)": {"ζ = 0": [0, 0, 0, 90, 91, 93, 102, 107, 108, 116, 117, 120, 122, 131, 133, 135, 145, 146, 148, 164, 170, 181, 192, 205, 212, 220, 223, 231, 232, 242, 244, 253, 278, 286, 292, 296, 299, 313, 317, 328, 343, 365, 394, 399, 407, 416, 443, 444, 526, 537, 549, 559, 574, 580, 594, 597, 713, 734, 773, 811], "ζ = 1/4*": [50, 50, 78, 88, 95, 98, 100, 105, 112, 116, 116, 119, 128, 129, 132, 140, 150, 158, 163, 170, 173, 184, 187, 211, 214, 223, 228, 229, 242, 247, 250, 261, 274, 286, 288, 294, 303, 307, 319, 331, 356, 357, 397, 401, 405, 411, 439, 444, 528, 534, 545, 548, 579, 586, 590, 610, 720, 742, 770, 805], "ζ = 1/2": [82, 84, 86, 88, 92, 96, 98, 102, 104, 111, 122, 126, 128, 132, 146, 151, 160, 163, 170, 175, 177, 185, 195, 210, 214, 219, 219, 238, 243, 255, 257, 261, 273, 285, 294, 294, 299, 304, 319, 341, 363, 369, 384, 389, 409, 417, 434, 443, 519, 531, 544, 567, 568, 578, 596, 619, 728, 755, 767, 794]}, "(0, 0, ζ)": {"ζ = 0": [0, 0, 0, 90, 91, 93, 102, 106, 107, 115, 117, 120, 122, 133, 133, 135, 144, 145, 147, 164, 170, 181, 193, 206, 214, 221, 223, 230, 241, 242, 242, 250, 271, 278, 287, 296, 299, 315, 317, 328, 344, 366, 394, 407, 415, 416, 442, 443, 523, 535, 547, 559, 574, 581, 594, 597, 714, 734, 773, 811], "ζ = 1/4*": [35, 36, 64, 82, 84, 98, 102, 104, 109, 110, 119, 125, 129, 134, 139, 141, 143, 147, 151, 160, 167, 175, 187, 204, 216, 219, 227, 235, 237, 239, 247, 251, 269, 272, 283, 290, 297, 308, 312, 324, 357, 379, 390, 411, 413, 419, 439, 440, 523, 535, 543, 559, 580, 582, 594, 597, 716, 734, 775, 809], "ζ = 1/2": [60, 62, 67, 68, 102, 104, 106, 107, 109, 115, 118, 120, 120, 124, 137, 145, 157, 159, 162, 163, 164, 169, 171, 200, 212, 219, 234, 234, 240, 245, 248, 251, 261, 269, 276, 288, 291, 307, 308, 318, 374, 379, 394, 401, 421, 424, 432, 437, 524, 534, 540, 559, 580, 587, 595, 597, 717, 735, 777, 807]}}, "density_of_states": {"bin_width_cm-1": 50, "percent_of_modes": [0, 10, 16, 12, 10, 10, 8, 5, 7, 0, 5, 7, 1, 0, 2, 4, 0]}, "mean_frequency_cm-1": 303, "mean_frequency_by_element_cm-1": {"Sr": 131, "Hf": 169, "Sn": 224, "O": 400}, "debye_temperature_of_the_mean_frequency_K": 581, "widest_gap_cm-1": 94, "branch_groups": [{"branches": 48, "range_cm-1": [0, 455], "kinetic_energy_percent": {"O": 50, "Sr": 25, "Hf": 19}}, {"branches": 8, "range_cm-1": [511, 619], "kinetic_energy_percent": {"O": 99}}, {"branches": 4, "range_cm-1": [713, 811], "kinetic_energy_percent": {"O": 98}}], "zero_point_energy_meV_per_atom": 56.3, "vibrational_free_energy_meV_per_atom": {"50 K": 56, "100 K": 54, "200 K": 42, "298 K": 22, "600 K": -78, "1000 K": -267}, "vibrational_entropy_J_per_K_mol_atoms": {"50 K": 1.7, "100 K": 6.5, "200 K": 16.0, "298 K": 23.5, "600 K": 39.0, "1000 K": 51.3}, "isochoric_heat_capacity_J_per_K_mol_atoms": {"50 K": 4.1, "100 K": 10.1, "200 K": 17.1, "298 K": 20.3, "600 K": 23.5, "1000 K": 24.4}, "isochoric_specific_heat_at_298_K_J_per_g_K": 0.34, "mean_on_site_force_constant_N_per_m": {"Sr": 106, "Hf": 387, "Sn": 431, "O": 184}, "rms_displacement_along_one_axis_at_298_K_Å": {"Sr": 0.084, "Hf": 0.054, "Sn": 0.052, "O": 0.087}, "rms_displacement_along_one_axis_at_0_K_Å": {"Sr": 0.041, "Hf": 0.027, "Sn": 0.028, "O": 0.059}, "rms_displacement_by_axis_at_298_K_Å": {"Sr": {"a": 0.082, "b": 0.088, "c": 0.084}, "Hf": {"a": 0.054, "b": 0.054, "c": 0.054}, "Sn": {"a": 0.052, "b": 0.052, "c": 0.052}, "O": {"a": 0.084, "b": 0.09, "c": 0.087}}}, "ground_state": {"method": "r²SCAN", "program": "dft", "energy_above_hull_meV_per_atom": 0, "magnetic_order": "none"}, "notes_on_the_results": {"notes": ["The optical frequencies at Γ are without the shift of the longitudinal modes, which takes none above the highest.", "The zone's boundary is listed only where a wave doubles the cell. The softest mode there has 51% of its kinetic energy on Hf, 38% on Sr and 11% on O, and moves the atoms mostly along b. Hf moves furthest."]}, "run_times": {"this_property": ["r²SCAN single point, 73 runs (20 atoms, 32 k-points): 23 to 45 s each on 4 vCPUs (Intel Xeon), summing to 35 min.", "r²SCAN single point, 216 runs (40 atoms, 16 k-points): 8 to 35 s each on 16 vCPUs, summing to 54 min.", "r²SCAN DFPT permittivity and Born charges with their ground state (20 atoms, 36 k-points, further k-points of its own for the field's response): 21 s on 16 vCPUs (AMD EPYC).", "phonopy, phonon spectrum and thermal properties from given force constants (20 atoms): 10 s on 4 vCPUs (AMD EPYC).", "phonopy, phonon density of states from given force constants (20 atoms): 4 s on 4 vCPUs (AMD EPYC).", "phonopy, phonon dispersion from given force constants (20 atoms): 2 s on 4 vCPUs (AMD EPYC).", "Together these used 17 vCPU-hours."]}}